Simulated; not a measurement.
{"reaction": "Ir(EtCp) + HBr → IrH(EtCp)Br", "what": "Oxidative addition in the gas: the metal inserts into the Br–H bond of HBr.", "abbreviations": {"EtCp": "ethylcyclopentadienyl, C7H9"}, "about": "One reaction of two uncharged molecules in the gas. The first is a precursor for atomic layer or chemical vapour deposition, a fragment of one or the product of its earlier exchanges, and the other a co-reactant, etchant, by-product or radical that it may meet. Such reactions run where doses overlap, and are only analogues of those on a surface. The reaction was listed by rule, so the same pair may react faster in another way, and its molecules may never have been made. Each is taken as a monomer, though some, such as BH3 and many of Al's, dimerise. Formulas show which atoms are joined, and no multiple bonds.", "method": {"program": "PySCF 2.15.1, in Gaussian basis sets with density fitting. Elements beyond Kr have scalar-relativistic core potentials, and lighter ones no relativity.", "search": "The learned potential OrbMol-v2 searched each molecule's shapes, conformers and spins. It sought the path from random guesses with the bonds half made, and by drawing the free molecules together, and followed each saddle down on both sides. Isomers of one complex are taken to interconvert freely.", "structures": "The lowest few forms of each molecule and the lowest path's saddles were relaxed in ωB97X-D3(BJ), in def2-TZVP with def2-SVP on C and H. So were that path's intermediates, and the reactants' complex and the deepest one where the potential binds them by over 34 kJ/mol, in one whole spin. That functional also gave the harmonic vibrations (by finite differences), the dipoles, the Mayer bond orders and the Hirshfeld charges, whose free atoms are spherical, spin-restricted Hartree–Fock ones.", "energies": "Single points on those structures in def2-TZVPD, with no counterpoise correction. ωB97M-V is the main method, and each molecule has the spin that is lowest in it. Open shells are unrestricted, and so is a singlet saddle, pair's complex or molecule with a partly filled d shell, where ωB97X-D3(BJ) finds that lower. Those states were tested for stability only in that functional, from which the others start. The d⁰ molecules of Cr, Ru and Os were tested too, unless a doubt says otherwise, but are taken as open shells only where all four functionals prefer that by 8 kJ/mol or more, since exact exchange favours it. Other singlet molecules are restricted and untested. r²SCAN has no exact exchange, and usually puts barriers too low. Spin–orbit coupling is left out, but for the levels of free O, OH and halogen atoms, which are from separate first-order PBE0 runs in our DFT code.", "CCSD(T)": "On restricted Hartree–Fock orbitals with a frozen core, in def2-TZVPP, plus MP2's change on going to def2-QZVPP. It isn't extrapolated to a complete basis. Transition metals' outer s and p shells, and the d shells of Ga to Br and In to I, are correlated in these valence bases with no counterpoise correction, which overbinds their saddles and complexes (by up to 26 kJ/mol, or 39%, in a few tests in MP2).", "thermal_terms": "Ideal gases at 1 bar, of rigid rotors with unscaled harmonic vibrations, each in one conformer. The entropy of modes under about 100 cm⁻¹ is damped by Grimme's formula. All the methods share these terms.", "rates": "Transition-state theory from the free reactants over each saddle, with Eckart's tunnelling. That is in series with their meeting, as hard spheres 5 Å across, and with the products' parting, by detailed balance with such a meeting (or for a single product, with its falling apart at kT/h). They're forward rates, in the limit of high pressure, with any complex in a steady state. An error of 10 kJ/mol changes one eightfold at 300 °C. The shared entropies' error can be tenfold too, and isn't in the spread."}, "known_errors": ["Against measurements on small molecules, ωB97M-V missed three of our five marks. Its reaction enthalpies are off by 7 kJ/mol on average (8%) in 27 cases with no transition metal, which passed, and by 20 (24%) in 14 with one, which missed. Its 16 rates of abstraction are off threefold on average, which passed. Its 12 other rates are off twentyfold, and their changes between like cases by 106%, which missed. The worst are its only two of transition metals: Ti(NMe2)4 with NH3 is ten million times too slow, for no known reason, and Fe(CO)4 with H2, which changes spin, 20,000 times too fast. Its 20 activation energies are off by 7 kJ/mol (42%), which missed. In that order CCSD(T), which lacks that Ti case, is off by 6%, 16%, elevenfold, eightfold and 21%. Four more cases have no calculated rate. Nearly all the rates are of silanes and germanes, and none is of Mo, W, Ru, Rh or Ir, nor of an exchange between centres, a silylation, an addition to an oxo or a transfer of O.", "In 47 random cases with a rate, most of them small, a separate search from other random starts gave one over ten times higher in 1 (2%), by 300,000 times, and over ten times lower in 2.", "DFT refines only the potential's lowest saddle for a stage, unless that fails. "], "molecules": {"Ir(EtCp)": {"spin": "triplet", "other_spins_over_it_kJ_mol": {"singlet": {"ωB97M-V": 31.9, "PW6B95-D3(BJ)": 19.2, "PBE0-D3(BJ)": 24.8, "r²SCAN-D4": 25.7}}, "charges_e": ["Ir +0.04"], "dipole_D": 0.47, "symmetry_number": 1}, "HBr": {"spin": "singlet", "reacting_bonds": ["Br–H 1.42 Å, order 0.99"], "charges_e": ["Br -0.10"], "dipole_D": 0.95, "symmetry_number": 1}, "IrH(EtCp)Br": {"spin": "singlet", "reacting_bonds": ["Ir–Br 2.39 Å, order 0.91", "Ir–H 1.60 Å, order 0.93"], "charges_e": ["Ir +0.12"], "dipole_D": 5.93, "symmetry_number": 1}}, "the_parted_bond_in_the_product": "Br–H 2.81 Å, order 0.00", "reaction_enthalpy_at_298_K_kJ_mol": {"ωB97M-V": -363.8, "PW6B95-D3(BJ)": -368.0, "PBE0-D3(BJ)": -370.6, "r²SCAN-D4": -374.0, "CCSD(T)": -385.2, "range": "21.4 kJ/mol, 6% of their mean size", "signs": "agree"}, "of_which_zero_point_kJ_mol": 13.1, "reaction_entropy_at_298_K_J_mol_K": -166.3, "ωB97M-V_reaction_free_energy_at_1_bar_kJ_mol": {"100 °C": -301.3, "200 °C": -284.0, "300 °C": -266.7, "400 °C": -249.4}, "paths": [{"whole_spin": "singlet", "tries": 88, "path": "The lowest found. A lower one may exist.", "stages": [{"no_barrier": "On the potential the free reactants can fall together into the product with no barrier. ωB97X-D3(BJ) single points at 25 places on that approach, from +44 to -396 kJ/mol over those molecules in their lowest spins, show none over 4 kJ/mol, though one between two of them wouldn't show, and that functional and basis tend to bind more than ωB97M-V does."}]}, {"whole_spin": "triplet", "tries": 88, "path": "The lowest found. A lower one may exist.", "stages": [{"no_barrier": "On the potential the free reactants can fall together into the product with no barrier. ωB97X-D3(BJ) single points at 18 places on that approach, from +2 to -301 kJ/mol over those molecules in their lowest spins, show none over 4 kJ/mol, though one between two of them wouldn't show, and that functional and basis tend to bind more than ωB97M-V does."}], "lowest_complexes_found": [{"what": "the reactants' complex", "enthalpy_over_the_free_reactants_at_298_K_kJ_mol": {"ωB97M-V": -96.4, "PW6B95-D3(BJ)": -94.7, "PBE0-D3(BJ)": -101.3, "r²SCAN-D4": -99.0, "range": "6.6 kJ/mol, 7% of their mean size", "signs": "agree"}, "entropy_at_298_K_J_mol_K": -137.6, "parting": ["Br–H 1.43 Å, order 0.93"], "forming": ["Ir–Br 2.45 Å, order 0.57", "Ir–H 3.17 Å, order 0.00"], "charge_on_the_first_reactants_atoms_e": -0.2, "spin_on_them": 1.91}]}], "rates": {"whole_spin": "singlet", "no_saddle": "The methods enter only by the reaction's free energy, so their agreement says nothing of the rate's error.", "°C": [100, 200, 300, 400], "log10_rate_constant_cm3_per_molecule_and_s": {"hard spheres": [-9.6, -9.5, -9.5, -9.4]}, "ωB97M-V_log10_chance_per_collision": [0.0, 0.0, 0.0, 0.0], "ωB97M-V_limited_at_300_°C_by": "the reactants' meeting, so this is only a ceiling, and the need to line up can make the real rate far lower"}, "doubts": ["A single product has to lose its energy in collisions, so at a reactor's low pressure the rate can be far lower, or the product may fall apart in another way.", "An open 5d shell has strong spin–orbit coupling, which is left out, and can move these energies by tens of kJ/mol.", "Some of these results are doubtful; see the notes after them."], "notes_on_the_results": {"doubts": ["The rate is the singlet path's, which the reactants in their lowest spins can reach only by a change of spin. That crossing wasn't calculated, and can make it far slower."]}, "run_times": ["search over shapes, conformers and spins, with the learned potential OrbMol-v2, 3 runs (2 to 19 atoms): 14 to 143 s each on 4 vCPUs (AMD EPYC, Intel Xeon).", "ωB97X-D3(BJ) relaxations and vibrations, and single points in four functionals, in PySCF, 2 runs (17 to 19 atoms): 2,548 to 2,870 s each on 16 vCPUs (AMD EPYC, Intel Xeon).", "ωB97X-D3(BJ) relaxations and vibrations, and single points in four functionals, in PySCF (2 atoms): 10 s on 4 vCPUs (AMD EPYC).", "search for a reaction's path, with the learned potential OrbMol-v2, 2 runs (19 atoms): 289 to 486 s each on 16 vCPUs (AMD EPYC, Intel Xeon).", "ωB97X-D3(BJ) single points along a path, in PySCF, 2 runs (19 atoms): 1,595 to 2,322 s each on 8 vCPUs (AMD EPYC).", "ωB97X-D3(BJ) relaxation of a complex, its vibrations, and single points in four functionals, in PySCF (19 atoms): 2,730 s on 8 vCPUs (AMD EPYC).", "CCSD(T) in a triple-zeta basis, and MP2 in that and a quadruple-zeta one, in PySCF, 2 runs (17 to 19 atoms): 9,600 to 21,316 s each on 32 vCPUs (AMD EPYC).", "CCSD(T) in a triple-zeta basis, and MP2 in that and a quadruple-zeta one, in PySCF (2 atoms): 6 s on 4 vCPUs (AMD EPYC)."]}